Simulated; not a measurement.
{"formula": "KCmSe2", "space_group": "R-3m", "property": "orbital make-up of the electronic states", "method": {"name": "r²SCAN+rVV10, with Löwdin's projections of the states", "program": "our DFT code", "known_error": "In our tests on 61 crystals, our DFT code and VASP agreed within 0.05 eV on a centre and 1 point on a share nine times in ten, but another choice of orbitals often changes a share by 10 to 60% of itself, and typically moves a centre by 0.1 eV, or by 0.3 for an early metal's d and 0.7 for a metal's p."}, "notes": ["Our DFT code projects the states on free atoms' orbitals, made orthogonal by Löwdin's method, and our own script averages over energy, so counts and shares are approximate.", "A shell's centre is the mean energy of the middle 80% of its filled states, over all its element's atoms, and its marks are the means around their 10% and 90% points. Its count includes its share of the bonds, so a formally empty shell has one too.", "Energies are from the valence-band top, and states are counted down to −12 eV, or −17 for K 3p, Cm 6d and Se 4p. A shell may have gaps between its marks, so its centre is a mean and needn't be a level. Weight in a distant band can pull a mark far out, and the centre too.", "In reality the 5f states of Cm are much changed by spin–orbit coupling and by correlation, which are left out, so their figures are only a rough guide.", "The shares of the highest filled and the lowest empty state are means over any states that are degenerate with them. Those within 0.3 eV can differ, since a flatter band nearby can outweigh that state.", "The rest of the states lies in shells that aren't named, such as most elements' outer s, or in no orbital, as between the atoms. Most metals' empty p shells aren't projected on, so their neighbours' counts and shares take in part of that weight.", "The d shell of Cm is wide enough to take in part of the neighbours' states, so its weight in the filled states can be too high.", "These states are calculated without spin–orbit coupling, which would split Se 4p.", "The remaining notes are on the crystal's structure and ground state.", "Nearly all the compounds of Cm from which the hull is built are copies of like elements' compounds, so a missing competing phase is likelier than usual.", "The gap in r²SCAN+rVV10 is typically 20 to 30% too narrow, by our tests.", "With spin–orbit coupling a gap in r²SCAN+rVV10 is usually too narrow, so it needn't be nearer the real one than the gap without.", "r²SCAN+rVV10 can choose the wrong magnetic order, or give one to a crystal that really has none."], "values": {"filled_shells": {"K 3p": {"electrons_per_atom": 6.0, "centre_eV": -13.11, "lower_mark_eV": -13.2, "upper_mark_eV": -12.9}, "Cm 6d": {"electrons_per_atom": 1.8, "centre_eV": null, "lower_mark_eV": null, "upper_mark_eV": -1.1}, "Cm 5f": {"electrons_per_atom": 7.1, "centre_eV": -2.42, "lower_mark_eV": -2.6, "upper_mark_eV": -1.7}, "Se 4p": {"electrons_per_atom": 4.8, "centre_eV": -1.52, "lower_mark_eV": -2.8, "upper_mark_eV": -0.5}}, "shares_within_0.3_eV_of_the_valence_band_top_percent": {"Se 4p": 82, "Cm 5f": 13, "Cm 6d": 2, "the rest": 2}, "shares_within_0.3_eV_of_the_conduction_band_bottom_percent": {"Cm 6d": 44, "Cm 5f": 41, "Se 4p": 5, "the rest": 10}, "shares_of_the_highest_filled_state_percent": {"Se 4p": 83, "Cm 5f": 15, "Cm 6d": 1, "the rest": 1}, "shares_of_the_lowest_empty_state_percent": {"Cm 6d": 75, "Se 4p": 7, "Cm 5f": 1, "the rest": 16}}, "structure": {"cell": {"a": 4.26, "c": 22.684}, "sites": [["K", "3a", 0, 0, 0], ["Cm", "3b", 0, 0, 0.5], ["Se", "6c", 0, 0, 0.2372]], "relaxed_in": "r²SCAN+rVV10", "starting_structure": "a guess, made by putting other elements into another crystal's structure, with its cell estimated from like compounds, by learned potentials and a fit to DFT's volumes"}, "ground_state": {"method": "r²SCAN+rVV10", "program": "our DFT code", "energy_above_hull_meV_per_atom": 0, "magnetic_order": "antiferromagnetic"}, "notes_on_the_results": {"notes": ["Part of Cm 6d lies far down, among the s bands, which pull its lower mark down to −11.5 eV, and can pull its centre too, which comes out at −3.00 eV, so neither is given as a value.", "The highest energy at which K 3p holds most of the states is −13.01 eV, and the next band begins 0.80 eV above that."]}, "run_times": {"this_property": ["Our DFT code, r²SCAN+rVV10 single point with density of states (16 atoms, 48 k-points, 448-point k-mesh for the density of states, spin-polarised): 2.0 min on 16 vCPUs (Intel Xeon)."]}}